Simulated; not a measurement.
{"series": "Local modes of Hf_Al–H_i(-2) across hosts", "what_changes": "the host", "about": "These values are gathered from the members' own records, and the series may have further members that aren't given here. A pair of members is compared in the methods that have both. The methods disagree on it if two put it in opposite orders, each by more than any stated margin, and it's otherwise too close to tell if one is within that margin. Signs are counted likewise. A percentage is null where the mean size is within the margin. Agreement between methods doesn't show that they're right.", "quantities": [{"quantity": "the harmonic wavenumber of the highest local vibrational mode of the defect's light atoms and their neighbours, in cm⁻¹", "methods_and_checks": ["Plane-wave PAW DFT in VASP, by finite displacements, in cells of 64 to 224 sites. Each method relaxes the defect itself, on one fixed lattice. A mode counts as local only outside the host's phonon bands, so a defect with none may still vibrate faster than one whose mode lies in a gap between them. Another method's value is for the mode that is highest in r²SCAN, though it may not be that method's own highest. It's r²SCAN's value times their ratio, which may be from a smaller cell or fewer k-points. A small v is a vacancy. For modes of H, r²SCAN passed a check against 43 measured lines, mostly stretches, in Si, Ge, III–V and II–VI compounds and oxides. Taking the anharmonic fundamental where one is given, it was 3.3% off on average and 12% at worst, and its changes between defects in one host were 15% off, with the right sign in all 61 that were over 3%. Ten of those stretches have only a harmonic value, which was 5% too high on average. With the same anharmonic shifts, HSE06 was about 4% off (mostly too high), PBEsol 6% (mostly too low) and RPBE 3%."], "members": [{"member": "α-Al₂O₃", "note": "In r²SCAN it lies 111% above the host's phonon bands. The light atom with the largest share is H (98%), which is nearest to Al at 1.64 Å and Hf at 1.83 Å.", "r²SCAN": 1851.0, "HSE06": 1843.0, "PBEsol": 1782.0, "RPBE": 1815.0}, {"member": "θ-Al₂O₃", "note": "In r²SCAN it lies 78% above the host's phonon bands. The light atom with the largest share is H (97%), which is nearest to Al at 1.75 Å and Al at 1.76 Å.", "r²SCAN": 1699.0, "HSE06": 1680.0, "PBEsol": 1606.0, "RPBE": 1644.0}], "agreement": {"margin": 10.0, "all methods": {"on_each_member's_sign": {"agree": 2, "disagree": 0}, "on_each_pair's_order": {"agree": 1, "disagree": 0}}, "HSE06 against r²SCAN": {"on_each_member's_sign": {"agree": 2, "disagree": 0}, "on_each_pair's_order": {"agree": 1, "disagree": 0}, "mean_difference": -13.5, "mean_absolute_difference_as_percent_of_the_mean_size": 0.8, "mean_absolute_difference_in_changes_between_members_as_percent_of_their_mean_size": 7.2}, "PBEsol against r²SCAN": {"on_each_member's_sign": {"agree": 2, "disagree": 0}, "on_each_pair's_order": {"agree": 1, "disagree": 0}, "mean_difference": -81.0, "mean_absolute_difference_as_percent_of_the_mean_size": 4.6, "mean_absolute_difference_in_changes_between_members_as_percent_of_their_mean_size": 15.8}, "RPBE against r²SCAN": {"on_each_member's_sign": {"agree": 2, "disagree": 0}, "on_each_pair's_order": {"agree": 1, "disagree": 0}, "mean_difference": -45.5, "mean_absolute_difference_as_percent_of_the_mean_size": 2.6, "mean_absolute_difference_in_changes_between_members_as_percent_of_their_mean_size": 12.5}}}]}